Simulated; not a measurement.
{"formula": "LiBa2GaO4", "space_group": "P2_1/m", "property": "band gap", "method": {"name": "HSE06, without phonons or spin–orbit coupling, but for the values that name the coupling", "program": "dft", "known_error": "In our tests on crystals other than halides to which it gave 4 to 6 eV, HSE06 missed 14 measured band gaps by 0.4 eV on average, nearly always too narrow, and 28 edges of absorption by as much, either way."}, "notes": ["Coordinates of k are in the reciprocal axes of the conventional cell."], "structure": {"cell": {"a": 6.226, "b": 5.846, "c": 7.249, "beta": 109.75}, "sites": [["Li", "2e", 0.1647, 0.25, 0.3545], ["Ba", "2e", 0.703, 0.25, 0.4193], ["Ba", "2e", 0.767, 0.25, 0.9412], ["Ga", "2e", 0.2135, 0.25, 0.793], ["O", "2e", 0.3857, 0.25, 0.0577], ["O", "2e", 0.3826, 0.25, 0.6196], ["O", "4f", 0.0142, 0.0036, 0.7362]], "relaxed_in": "r²SCAN", "starting_structure": "a guess, made by putting other elements into another crystal's structure, and relaxing or resizing it with learned potentials"}, "values": {"band_gap_eV": 5.17, "gap_type": "indirect, but nearly direct", "valence_top_at": "Γ", "conduction_bottom_at": "zone-boundary point k = (0.5, 0, 0)", "least_direct_gap_eV": 5.2, "least_direct_gap_at": "Γ", "band_gap_with_spin_orbit_eV": 5.17}, "ground_state": {"method": "r²SCAN", "program": "dft", "energy_above_hull_meV_per_atom": 0, "band_gap_eV": 4.19, "magnetic_order": "none"}, "notes_on_the_results": {"notes": ["Spin–orbit coupling doesn't change the gap in r²SCAN on this structure, and so is taken not to change HSE06's."]}, "run_times": {"this_property": ["HSE06 single point with band energies (16 atoms, 24 k-points, bands at 4 k-points): 12 s on 16 vCPUs (AMD EPYC).", "r²SCAN+SOC single point with band energies (16 atoms, 36 k-points, with a search for the band edges over many further k-points): 10 s on 16 vCPUs (AMD EPYC).", "Together these used 5.9 vCPU-minutes.", "Of these, the runs added for a study of the band edges with spin–orbit coupling (methods run: r²SCAN+SOC) used 2.7 vCPU-minutes.", "A calculation may also rest on runs that weren't added for it."]}}